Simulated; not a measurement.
{"series": "Reactions with H2O2 in the gas: protolysis, by its H–OOH, at a precursor's dmap", "what_changes": "the precursor, which may be a fragment of one or the product of its earlier exchanges, and may never have been made", "about": "These values are gathered from the members' own records, and the series may have further members that aren't given here. A pair of members is compared in the methods that have both. The methods disagree on it if two put it in opposite orders, each by more than any stated margin, and it's otherwise too close to tell if one is within that margin. Signs are counted likewise. A percentage is null where the mean size is within the margin. Agreement between methods doesn't show that they're right.", "quantities": [{"quantity": "the reaction's enthalpy at 298 K, in kJ/mol", "methods_and_checks": ["Single points in def2-TZVPD in PySCF, on ωB97X-D3(BJ) structures (or in a few cases ωB97X-V's) that the learned potential OrbMol-v2 proposed, with harmonic thermal terms. Each is one reaction of free molecules in the gas, which was listed by rule, and the pair may react faster in another way. Against measurements on small molecules, ωB97M-V missed three of our five marks. Its reaction enthalpies are off by 7 kJ/mol on average (8%) in 27 cases with no transition metal, which passed, and by 20 (24%) in 14 with one, which missed. Its 16 rates of abstraction are off threefold on average, which passed. Its 12 other rates are off twentyfold, and their changes between like cases by 106%, which missed. The worst are its only two of transition metals: Ti(NMe2)4 with NH3 is ten million times too slow, for no known reason, and Fe(CO)4 with H2, which changes spin, 20,000 times too fast. Its 20 activation energies are off by 7 kJ/mol (42%), which missed. In that order CCSD(T), which lacks that Ti case, is off by 6%, 16%, elevenfold, eightfold and 21%. Four more cases have no calculated rate. Nearly all the rates are of silanes and germanes, and none is of Mo, W, Ru, Rh or Ir, nor of an exchange between centres, a silylation, an addition to an oxo or a transfer of O."], "members": [{"member": "Cu(dmap)2 + H2O2 → Cu(dmap)(OOH) + Hdmap (dmap is 1-dimethylamino-2-propoxide, C5H12NO)", "ωB97M-V": 66.4, "PW6B95-D3(BJ)": 61.6, "PBE0-D3(BJ)": 62.6, "r²SCAN-D4": 58.8}, {"member": "Ni(dmap)2 + H2O2 → Ni(dmap)(OOH) + Hdmap (dmap is 1-dimethylamino-2-propoxide, C5H12NO) (Ni(dmap)(OOH) as a triplet)", "note": "Its own record has doubts.", "ωB97M-V": 72.7, "PW6B95-D3(BJ)": 66.1, "PBE0-D3(BJ)": 57.4, "r²SCAN-D4": 68.4}], "agreement": {"margin": 4.0, "all methods": {"on_each_member's_sign": {"agree": 2, "disagree": 0}, "on_each_pair's_order": {"agree": 0, "disagree": 1}}, "PW6B95-D3(BJ) against ωB97M-V": {"on_each_member's_sign": {"agree": 2, "disagree": 0}, "on_each_pair's_order": {"agree": 1, "disagree": 0}, "mean_difference": -5.7, "mean_absolute_difference_as_percent_of_the_mean_size": 8.2, "mean_absolute_difference_in_changes_between_members_as_percent_of_their_mean_size": 28.6}, "PBE0-D3(BJ) against ωB97M-V": {"on_each_member's_sign": {"agree": 2, "disagree": 0}, "on_each_pair's_order": {"agree": 0, "disagree": 1}, "mean_difference": -9.55, "mean_absolute_difference_as_percent_of_the_mean_size": 13.7, "mean_absolute_difference_in_changes_between_members_as_percent_of_their_mean_size": 182.5}, "r²SCAN-D4 against ωB97M-V": {"on_each_member's_sign": {"agree": 2, "disagree": 0}, "on_each_pair's_order": {"agree": 1, "disagree": 0}, "mean_difference": -5.95, "mean_absolute_difference_as_percent_of_the_mean_size": 8.6, "mean_absolute_difference_in_changes_between_members_as_percent_of_their_mean_size": 52.4}}}]}